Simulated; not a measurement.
{"formula": "SrLa3Al2", "space_group": "Pmc2_1", "property": "Bader charges", "method": {"name": "r²SCAN, with Bader's analysis of the density", "program": "our DFT code", "known_error": "In our tests on over 100 crystals, our DFT code's and VASP's mean charges of an element differed by 0.01 e in the median, and by about 0.3 e at most, in perchlorates, where our DFT code's match a calculation with all the electrons."}, "notes": ["Sites are numbered by element in the order of the structure's list, and are given only where an element's atoms differ by 0.05 e or more.", "A Bader charge is not an oxidation state: in a salt it's usually smaller, and in an alloy it also counts how the atoms share the space.", "Our own script averages the atoms' charges, and gives any maximum of the density on a bond between two like atoms of a non-metal or metalloid to those atoms.", "Electrons between the atoms, as in an electride, count as an atom's unless the density has a maximum there."], "structure": {"cell": {"a": 5.488, "b": 9.752, "c": 7.12}, "sites": [["Sr", "2a", 0, 0.0296, 0], ["La", "2a", 0, 0.3345, 0.2834], ["La", "2b", 0.5, 0.1715, 0.7261], ["La", "2b", 0.5, 0.4639, 0.0059], ["Al", "2a", 0, 0.341, 0.7668], ["Al", "2b", 0.5, 0.1622, 0.2454]], "relaxed_in": "r²SCAN", "starting_structure": "a guess, made by putting other elements into a known structure and scaling its cell"}, "values": {"mean_charges_e": {"Sr": 1.1, "La": 0.86, "Al": -1.85}, "charges_of_unlike_sites_e": {"La1": 0.88, "La2": 0.88, "La3": 0.83, "Al1": -1.81, "Al2": -1.88}, "mean_basin_volumes_Å3": {"Sr": 22.3, "La": 29.2, "Al": 40.3}}, "ground_state": {"method": "r²SCAN", "program": "our DFT code", "energy_above_hull_meV_per_atom": 63, "magnetic_order": "none"}, "run_times": {"this_property": ["Our DFT code, r²SCAN single point with Bader charges (12 atoms, 240 k-points): 26 s on 16 vCPUs (AMD EPYC)."]}}